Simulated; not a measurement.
{"series": "Adsorption of the disubstituted silanes, SiH2X2, on hydroxylated monoclinic HfO₂(-111), with 2.3 terminal OH and 2.3 bridging OH per nm²", "what_changes": "the group X", "about": "These values are gathered from the members' own records, and the series may have further members that aren't given here. A pair of members is compared in the methods that have both. The methods disagree on it if two put it in opposite orders, each by more than any stated margin, and it's otherwise too close to tell if one is within that margin. Signs are counted likewise. A percentage is null where the mean size is within the margin. Agreement between methods doesn't show that they're right.", "quantities": [{"quantity": "adsorption energy, in eV", "methods_and_checks": ["Plane-wave PAW DFT, with one adsorbate in a periodic slab's cell. A learned potential proposed the poses, r²SCAN+rVV10 relaxed the best, and the other functionals took its lowest structure, which they relaxed again on metals and left as it was elsewhere, so another form may be lower in them. Each value is for the lowest structure found in which the adsorbate stays whole, counted from the clean slab and the free adsorbate, and is negative for binding. A member that reacted in every start, or in effect in its lowest structure, is missing. Reactions weren't searched for and no barrier was calculated, so a member with no remark on a lower product may be only metastable too. Members can also differ in their cell, as each one's coverage shows, and unlike surfaces in their slab's thickness and in how fully they're ended."], "members": [{"member": "SiH2(NMe2)2", "note": "0.8 per nm²; Si bonded to the surface's O at 1.72 Å, with 1 Hf–O bond of the slab opened; its class is unchecked against measurements", "r²SCAN+rVV10": -1.52, "rev-vdW-DF2": -1.06, "RPBE-D3": -1.02, "HSE06-D3": -1.73, "ωB97M-V": -1.56}, {"member": "SiH2(NEt2)2", "note": "0.6 per nm²; N bonded to the surface's Hf at 2.33 Å; its class is unchecked against measurements", "r²SCAN+rVV10": -1.46, "rev-vdW-DF2": -0.94, "RPBE-D3": -0.94, "HSE06-D3": -1.62, "ωB97M-V": -1.57}, {"member": "SiH2(NHtBu)2", "note": "0.8 per nm²; N bonded to the surface's Hf at 2.27 Å; its class is unchecked against measurements", "r²SCAN+rVV10": -1.73, "rev-vdW-DF2": -1.24, "RPBE-D3": -1.25, "HSE06-D3": -1.97, "ωB97M-V": -1.81}], "agreement": {"margin": 0.05, "all methods": {"on_each_member's_sign": {"agree": 3, "disagree": 0}, "on_each_pair's_order": {"agree": 2, "disagree": 0, "too_close_to_tell": 1}}, "rev-vdW-DF2 against r²SCAN+rVV10": {"on_each_member's_sign": {"agree": 3, "disagree": 0}, "on_each_pair's_order": {"agree": 3, "disagree": 0}, "mean_difference": 0.49, "mean_absolute_difference_as_percent_of_the_mean_size": 31.2, "mean_absolute_difference_in_changes_between_members_as_percent_of_their_mean_size": 22.2}, "RPBE-D3 against r²SCAN+rVV10": {"on_each_member's_sign": {"agree": 3, "disagree": 0}, "on_each_pair's_order": {"agree": 3, "disagree": 0}, "mean_difference": 0.5, "mean_absolute_difference_as_percent_of_the_mean_size": 31.8, "mean_absolute_difference_in_changes_between_members_as_percent_of_their_mean_size": 14.8}, "HSE06-D3 against r²SCAN+rVV10": {"on_each_member's_sign": {"agree": 3, "disagree": 0}, "on_each_pair's_order": {"agree": 3, "disagree": 0}, "mean_difference": -0.203, "mean_absolute_difference_as_percent_of_the_mean_size": 13.0, "mean_absolute_difference_in_changes_between_members_as_percent_of_their_mean_size": 29.6}, "ωB97M-V against r²SCAN+rVV10": {"on_each_member's_sign": {"agree": 3, "disagree": 0}, "on_each_pair's_order": {"agree": 2, "disagree": 0, "too_close_to_tell": 1}, "mean_difference": -0.0767, "mean_absolute_difference_as_percent_of_the_mean_size": 4.9, "mean_absolute_difference_in_changes_between_members_as_percent_of_their_mean_size": 25.9}}}]}